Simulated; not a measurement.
{"series": "Core-level shifts of F in silicon", "what_changes": "its site, its partner and the charge", "about": "These values are gathered from the members' own records, and the series may have further members that aren't given here. A pair of members is compared in the methods that have both. The methods disagree on it if two put it in opposite orders, each by more than any stated margin, and it's otherwise too close to tell if one is within that margin. Signs are counted likewise. A percentage is null where the mean size is within the margin. Agreement between methods doesn't show that they're right.", "quantities": [{"quantity": "its F 1s shift, against the line of F_i(+1) in the same crystal, in eV", "methods_and_checks": ["Each is a ΔSCF shift in VASP, with a whole core hole, on r²SCAN's structure in a cell of 216 sites, and is positive for a higher binding energy. A small v is a vacancy. This method missed its lab check: r²SCAN's shifts of hosts' atoms were a mean 56% off those measured for the same bonds at surfaces, at interfaces and in films, mostly too large at charged defects and too small at neutral ones, and its shifts of guests were 89% off. That of Si–H in silicon had the wrong sign, and no metal's line was checked. With one k-point, atoms that should be alike beside a deep defect in silicon can differ in their places and shifts, and the most shifted of them is the one given. "], "members": [{"member": "Al_Si–F_i(0)", "note": "The F has 1 Si at 1.69 Å and 1 Al at 1.79 Å.", "r²SCAN": -0.65, "HSE06": -0.69, "PBEsol": -0.59}, {"member": "As_Si–F_i(0)", "note": "The F has 1 Si at 1.78 Å.", "r²SCAN": -3.65, "HSE06": -3.69, "PBEsol": -3.35}, {"member": "Au_Si–F_i(+2)", "note": "The F has 1 Si at 1.63 Å.", "r²SCAN": -1.96, "HSE06": -1.94, "PBEsol": -1.89}, {"member": "B_Si–F_i(0)", "note": "The F has 2 Si at 1.74 to 1.77 Å.", "r²SCAN": -0.4, "HSE06": -0.42, "PBEsol": -0.37}, {"member": "Bi_Si–F_i(0)", "note": "The F has 1 Si at 1.73 Å.", "r²SCAN": -3.29, "HSE06": -3.34, "PBEsol": -3.01}, {"member": "C_Si–F_i(+1)", "note": "The F has 2 Si at 1.74 to 1.79 Å.", "r²SCAN": 0.03, "HSE06": 0.02, "PBEsol": 0.02}, {"member": "C_Si–F_i(-1)", "note": "The F has 2 Si at 1.89 to 2.01 Å.", "r²SCAN": -3.73, "HSE06": -3.82, "PBEsol": -3.44}, {"member": "C_i–F_i(-1)", "note": "The F has 1 Si at 1.67 Å.", "r²SCAN": -2.85, "HSE06": -2.91, "PBEsol": -2.6}, {"member": "F_i(-1)", "note": "The F has 10 Si at 2.31 to 2.77 Å.", "r²SCAN": -5.5, "HSE06": -5.57, "PBEsol": -5.08}, {"member": "F_i–F_i(0)", "note": "The F has 2 Si at 1.74 to 2.13 Å and 1 F at 2.19 Å.", "r²SCAN": -2.18, "HSE06": -2.22, "PBEsol": -2.04}, {"member": "F_i–O_i(+1)", "note": "The F has 2 Si at 1.72 to 1.82 Å.", "r²SCAN": -0.02, "HSE06": -0.03, "PBEsol": -0.01}, {"member": "F_i–O_i(-1)", "note": "The F has 1 Si at 1.84 Å and 1 O at 2.38 Å.", "r²SCAN": -4.37, "HSE06": -4.44, "PBEsol": -4.06}, {"member": "Ga_Si–F_i(0)", "note": "The F has 1 Si at 1.66 Å and 1 Ga at 1.99 Å.", "r²SCAN": -1.52, "HSE06": -1.53, "PBEsol": -1.42}, {"member": "Ge_Si–F_i(+1)", "note": "The F has 2 Si at 1.75 Å.", "r²SCAN": 0.01, "HSE06": 0.01, "PBEsol": 0.0}, {"member": "Ge_Si–F_i(-1)", "note": "The F has 1 Si at 1.88 Å.", "r²SCAN": -4.6, "HSE06": -4.67, "PBEsol": -4.25}, {"member": "In_Si–F_i(0)", "note": "The F has 1 Si at 1.65 Å and 1 In at 2.16 Å.", "r²SCAN": -1.73, "HSE06": -1.74, "PBEsol": -1.63}, {"member": "N_Si–F_i(0)", "note": "The F has 1 Si at 1.62 Å.", "r²SCAN": -2.42, "HSE06": -2.45, "PBEsol": -2.3}, {"member": "Pt_Si–F_i(+1)", "note": "The F has 1 Si at 1.63 Å.", "r²SCAN": -2.19, "HSE06": -2.2, "PBEsol": -2.1}, {"member": "Pt_Si–F_i(-1)", "note": "The F has 1 Si at 1.65 Å.", "r²SCAN": -2.61, "HSE06": -2.64, "PBEsol": -2.46}, {"member": "S_Si–F_i(+1)", "note": "The F has 1 Si at 1.62 Å.", "r²SCAN": -2.09, "HSE06": -2.12, "PBEsol": -1.99}, {"member": "Sb_Si–F_i(0)", "note": "The F has 1 Si at 1.76 Å.", "r²SCAN": -3.55, "HSE06": -3.6, "PBEsol": -3.26}, {"member": "Se_Si–F_i(+1)", "note": "The F has 1 Si at 1.62 Å.", "r²SCAN": -2.09, "HSE06": -2.11, "PBEsol": -1.98}, {"member": "Sn_Si–F_i(-1)", "note": "The F has 1 Si at 1.82 Å.", "r²SCAN": -4.31, "HSE06": -4.38, "PBEsol": -3.97}, {"member": "Te_Si–F_i(+1)", "note": "The F has 1 Si at 1.71 Å.", "r²SCAN": -2.82, "HSE06": -2.86, "PBEsol": -2.57}, {"member": "Zn_Si–F_i(-1)", "note": "The F has 1 Si at 1.63 Å and 1 Zn at 2.06 Å.", "r²SCAN": -2.32, "HSE06": -2.36, "PBEsol": -2.16}, {"member": "v_Si–F_i(+1)", "note": "The F has 1 Si at 1.66 Å.", "r²SCAN": -2.19, "HSE06": -2.14, "PBEsol": -2.09}], "agreement": {"margin": 0.1, "all methods": {"on_each_member's_sign": {"agree": 23, "disagree": 0, "too_close_to_tell": 3}, "on_each_pair's_order": {"agree": 303, "disagree": 0, "too_close_to_tell": 22}}, "HSE06 against r²SCAN": {"on_each_member's_sign": {"agree": 23, "disagree": 0, "too_close_to_tell": 3}, "on_each_pair's_order": {"agree": 307, "disagree": 0, "too_close_to_tell": 18}, "mean_difference": -0.0323, "mean_absolute_difference_as_percent_of_the_mean_size": 1.6, "mean_absolute_difference_in_changes_between_members_as_percent_of_their_mean_size": 2.1}, "PBEsol against r²SCAN": {"on_each_member's_sign": {"agree": 23, "disagree": 0, "too_close_to_tell": 3}, "on_each_pair's_order": {"agree": 303, "disagree": 0, "too_close_to_tell": 22}, "mean_difference": 0.169, "mean_absolute_difference_as_percent_of_the_mean_size": 7.0, "mean_absolute_difference_in_changes_between_members_as_percent_of_their_mean_size": 8.4}}}]}